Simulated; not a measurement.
{"material": "amorphous La₅₆Si₂₄Al₂₀ oxide", "family": "silicate, aluminate and oxynitride glasses", "design": {"Al": 20, "Mg": 0, "Sr": 0, "La": 56, "Y": 0, "Sc": 0, "Ta": 0, "Ti": 0, "nitrogen": 0}, "nominal_atomic_percent": {"La": 21.37, "Si": 9.16, "Al": 7.63, "O": 61.83}, "method": "One small cell of this glass, which a learned potential quenched from the melt. r²SCAN in the DFT code relaxed the atoms without spin, in a cell whose volume the potential had set, and HSE06 was run on the result. A gap lies between a cell's highest filled and lowest empty levels at Γ, so tail and defect states count. The formation energy is from the elements' crystals and O₂ and N₂ molecules, with no correction. The quench is many orders of magnitude faster than any real melt's, and the glass has no hydrogen or pores, so a deposited film may be denser or lighter. This composition may crystallise or unmix when it is really melted.", "check_against_measurements": "None of these values has been checked against measurements.", "atoms_in_the_cell": {"Al": 6, "La": 18, "O": 52, "Si": 8}, "shows_crystalline_order": false, "formation_energy_ev_per_atom": -3.428, "r2scan_gap_ev": 4.484, "hse06_gap_ev": 5.581, "relaxation": {"converged": true, "steps": 8, "energy_change_ev": -0.188, "largest_force_left_ev_per_angstrom": 0.021}, "structure_from_the_learned_potential": {"cubic_cell_side_angstrom": 10.812, "positions_angstrom": {"Al": [[2.237, 1.43, 2.05], [3.837, 6.488, 7.632], [8.604, 4.361, 0.043], [10.175, 1.718, 1.095], [4.844, 2.481, 1.927], [3.945, 2.175, 9.777]], "La": [[7.181, 1.033, 10.447], [10.611, 9.569, 1.722], [6.295, 10.689, 6.809], [8.0, 8.36, 4.204], [8.376, 7.912, 9.196], [0.419, 0.249, 5.019], [7.703, 1.677, 3.795], [0.7, 0.169, 9.219], [5.155, 5.645, 0.443], [3.726, 9.36, 3.26], [10.72, 4.042, 3.695], [1.98, 3.43, 7.044], [1.488, 7.409, 9.825], [4.666, 9.212, 9.628], [6.185, 3.726, 8.006], [1.588, 3.702, 0.083], [4.905, 5.176, 4.448], [0.564, 7.096, 5.382]], "O": [[3.946, 6.914, 9.347], [5.219, 1.317, 8.928], [5.07, 2.72, 5.182], [5.995, 8.84, 2.908], [1.283, 9.91, 7.03], [7.828, 5.364, 1.259], [9.974, 3.434, 0.716], [4.459, 3.861, 9.825], [2.354, 7.484, 7.315], [2.538, 8.748, 5.129], [10.604, 1.554, 7.47], [6.445, 1.838, 1.808], [9.448, 0.71, 10.669], [7.41, 3.416, 10.011], [2.316, 2.161, 9.098], [3.8, 4.838, 7.04], [3.823, 6.913, 2.729], [5.747, 10.195, 0.724], [6.731, 6.207, 3.5], [9.675, 2.357, 5.289], [5.046, 7.122, 6.489], [0.786, 4.803, 5.68], [2.421, 5.777, 0.774], [4.693, 0.093, 4.958], [7.823, 1.972, 7.215], [3.605, 1.924, 0.722], [10.35, 9.019, 4.184], [2.518, 1.697, 5.432], [0.889, 4.889, 8.852], [1.499, 3.01, 2.388], [1.693, 8.086, 1.643], [1.414, 6.01, 3.345], [1.751, 10.798, 2.989], [10.418, 8.716, 10.15], [3.81, 1.612, 3.113], [4.852, 4.176, 2.277], [6.666, 6.234, 8.481], [9.338, 5.527, 9.734], [1.014, 1.157, 0.698], [8.209, 9.152, 1.641], [9.504, 3.977, 7.547], [6.33, 7.768, 0.298], [2.412, 9.494, 9.852], [8.252, 3.91, 3.425], [6.976, 9.772, 8.857], [4.024, 9.611, 7.353], [6.732, 5.185, 6.119], [7.781, 10.546, 5.063], [9.751, 1.131, 2.691], [9.346, 6.237, 3.45], [7.579, 7.853, 6.556], [10.178, 6.696, 7.609]], "Si": [[4.008, 1.552, 4.77], [6.602, 8.962, 1.4], [2.306, 6.655, 2.174], [9.362, 2.448, 6.906], [2.644, 9.048, 6.741], [8.017, 5.429, 2.896], [6.571, 6.619, 6.881], [10.176, 5.25, 8.337]]}}, "structure_relaxed_by_dft": {"cubic_cell_side_angstrom": 10.812, "positions_angstrom": {"Al": [[2.249, 1.432, 2.039], [3.807, 6.493, 7.629], [8.645, 4.303, 0.058], [10.19, 1.721, 1.111], [4.868, 2.438, 1.937], [4.029, 2.196, 9.756]], "La": [[7.198, 0.928, 10.553], [10.555, 9.558, 1.706], [6.334, 10.656, 6.848], [8.0, 8.337, 4.239], [8.332, 7.877, 9.359], [0.46, 0.217, 4.971], [7.721, 1.681, 3.867], [0.708, 0.199, 9.233], [5.106, 5.662, 0.526], [3.761, 9.421, 3.216], [10.73, 4.079, 3.64], [1.975, 3.396, 7.018], [1.417, 7.398, 9.783], [4.612, 9.186, 9.633], [6.336, 3.715, 8.055], [1.644, 3.671, 0.075], [4.909, 5.139, 4.468], [0.584, 7.091, 5.414]], "O": [[3.883, 6.903, 9.351], [5.335, 1.376, 8.921], [5.054, 2.748, 5.128], [6.036, 8.814, 2.963], [1.223, 9.901, 7.041], [7.79, 5.315, 1.216], [10.028, 3.45, 0.793], [4.52, 3.889, 9.863], [2.353, 7.518, 7.256], [2.518, 8.88, 5.106], [10.603, 1.673, 7.56], [6.478, 1.805, 1.857], [9.474, 0.707, 10.689], [7.539, 3.281, 10.004], [2.404, 2.138, 9.072], [3.744, 4.867, 6.994], [3.822, 6.977, 2.592], [5.532, 10.147, 0.819], [6.693, 6.182, 3.431], [9.79, 2.375, 5.276], [5.064, 7.173, 6.577], [0.741, 4.825, 5.677], [2.33, 5.776, 0.775], [4.771, 0.109, 4.962], [7.84, 1.973, 7.057], [3.651, 1.905, 0.696], [10.337, 9.011, 4.15], [2.547, 1.658, 5.405], [0.856, 4.759, 8.809], [1.566, 3.023, 2.405], [1.618, 8.094, 1.62], [1.459, 6.057, 3.381], [1.73, 10.781, 2.925], [10.383, 8.747, 10.167], [3.828, 1.531, 3.093], [4.811, 4.134, 2.289], [6.698, 6.203, 8.504], [9.358, 5.488, 9.756], [1.035, 1.198, 0.675], [8.116, 9.286, 1.487], [9.385, 4.042, 7.496], [6.274, 7.767, 0.334], [2.357, 9.458, 9.844], [8.25, 3.916, 3.411], [6.995, 9.75, 8.934], [3.972, 9.699, 7.365], [6.684, 5.205, 6.123], [7.798, 10.5, 5.099], [9.769, 1.12, 2.701], [9.312, 6.266, 3.344], [7.597, 7.835, 6.573], [10.23, 6.707, 7.692]], "Si": [[4.037, 1.538, 4.751], [6.518, 8.978, 1.422], [2.273, 6.696, 2.148], [9.384, 2.491, 6.868], [2.623, 9.103, 6.731], [7.992, 5.415, 2.851], [6.575, 6.623, 6.918], [10.162, 5.225, 8.34]]}}, "run_times": ["a learned potential's quench at 7 K/ps in LAMMPS, 4 melts to a run, 4 runs (398 to 401 atoms): 2,272 to 3,198 s each on 4 vCPUs (AMD EPYC).", "a learned potential's quench of 6 small cells in LAMMPS (81 atoms): 152 s on 4 vCPUs (AMD EPYC).", "r²SCAN relaxation, 6 runs (76 to 84 atoms): 49 to 110 s each on 16 vCPUs (AMD EPYC, Intel Xeon).", "r²SCAN single point, 6 runs (76 to 84 atoms): 10 to 46 s each on 16 vCPUs (Intel Xeon).", "HSE06 single point, 6 runs (76 to 84 atoms): 23 to 57 s each on 16 vCPUs (Intel Xeon)."]}